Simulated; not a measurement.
{"series": "Paramagnetic pairs with C on a site of Si in 4H-SiC, at the charge -1", "what_changes": "its partner (a small v is a vacancy)", "about": "These values are gathered from the members' own records, and the series may have further members that aren't given here. A pair of members is compared in the methods that have both. The methods disagree on it if two put it in opposite orders, each by more than any stated margin, and it's otherwise too close to tell if one is within that margin. Signs are counted likewise. A percentage is null where the mean size is within the margin. Agreement between methods doesn't show that they're right.", "quantities": [{"quantity": "the principal hyperfine coupling of ¹³C, for the shell and along the axis where it's largest in HSE06, in MHz", "methods_and_checks": ["These are calculated by DFT in VASP, in HSE06, a dielectric-dependent PBE0, r²SCAN and PBEsol, all at HSE06's static structure, with no spin–orbit coupling. Even in the hybrids, a small isotropic part can be off by tens of per cent or more for that reason, as each record's tests on radicals show. Each cell has one k-point. For the same spin density a coupling goes as 1/S. Against measured couplings, HSE06's median error in size was 7% for nuclei other than transition-metal guests' own, which passed our check, and 39% for those, which missed it: d³ and d⁵ ions were too small, and the d⁷ and d⁸ ions of Co, Ni and Cu too large."], "members": [{"member": "C_i, S = 1/2", "note": "on the quasi-cubic site of Si", "HSE06": 208.0, "DD-PBE0": 192.0, "r²SCAN": 269.0, "PBEsol": 153.0}, {"member": "Mg_Si, S = 1/2", "note": "on the quasi-cubic site of Si and the quasi-cubic site of Si", "HSE06": 189.0, "DD-PBE0": 173.0, "r²SCAN": 234.0, "PBEsol": 138.0}, {"member": "Ti_Si, S = 1/2", "note": "on the quasi-cubic site of Si and the quasi-cubic site of Si; the PAW file's error in its metal's a is large", "HSE06": 61.0, "DD-PBE0": 82.2, "r²SCAN": 112.0}, {"member": "V_Si, S = 1", "note": "on the quasi-cubic site of Si and the quasi-cubic site of Si. In PBEsol this coupling differs between the one k-point and a mesh by 10% of the larger.", "HSE06": 16.3, "DD-PBE0": 19.8, "r²SCAN": 25.3, "PBEsol": 32.6}, {"member": "v_Si, S = 3/2", "note": "on the hexagonal site of Si and the quasi-cubic site of Si; another state is close", "HSE06": 84.4, "DD-PBE0": 79.8, "r²SCAN": 103.0, "PBEsol": 69.2}]}, {"quantity": "the principal hyperfine coupling of ²⁹Si, for the shell and along the axis where it's largest in HSE06, in MHz", "methods_and_checks": ["These are calculated by DFT in VASP, in HSE06, a dielectric-dependent PBE0, r²SCAN and PBEsol, all at HSE06's static structure, with no spin–orbit coupling. Even in the hybrids, a small isotropic part can be off by tens of per cent or more for that reason, as each record's tests on radicals show. Each cell has one k-point. For the same spin density a coupling goes as 1/S. Against measured couplings, HSE06's median error in size was 7% for nuclei other than transition-metal guests' own, which passed our check, and 39% for those, which missed it: d³ and d⁵ ions were too small, and the d⁷ and d⁸ ions of Co, Ni and Cu too large."], "members": [{"member": "C_i, S = 1/2", "note": "on the quasi-cubic site of Si", "HSE06": -71.9, "DD-PBE0": -70.8, "r²SCAN": -74.6, "PBEsol": -67.4}, {"member": "Mg_Si, S = 1/2", "note": "on the quasi-cubic site of Si and the quasi-cubic site of Si", "HSE06": 29.7, "DD-PBE0": 26.4, "r²SCAN": 28.2, "PBEsol": 19.6}, {"member": "Ti_Si, S = 1/2", "note": "on the quasi-cubic site of Si and the quasi-cubic site of Si; the PAW file's error in its metal's a is large", "HSE06": -43.5, "DD-PBE0": -44.8, "r²SCAN": -43.7, "PBEsol": -41.5}, {"member": "V_Si, S = 1", "note": "on the quasi-cubic site of Si and the quasi-cubic site of Si. In PBEsol this coupling differs between the one k-point and a mesh by 23% of the larger.", "HSE06": -20.7, "DD-PBE0": -23.3, "r²SCAN": -25.9, "PBEsol": -30.2}, {"member": "v_Si, S = 3/2", "note": "on the hexagonal site of Si and the quasi-cubic site of Si; another state is close", "HSE06": 12.9, "DD-PBE0": 11.7, "r²SCAN": 12.8, "PBEsol": 9.77}], "agreement": {"margin": 1.0, "all methods": {"on_each_member's_sign": {"agree": 5, "disagree": 0}, "on_each_pair's_order": {"agree": 10, "disagree": 0}}, "DD-PBE0 against HSE06": {"on_each_member's_sign": {"agree": 5, "disagree": 0}, "on_each_pair's_order": {"agree": 10, "disagree": 0}, "mean_difference": -1.46, "mean_absolute_difference_as_percent_of_the_mean_size": 5.3, "mean_absolute_difference_in_changes_between_members_as_percent_of_their_mean_size": 3.9}, "r²SCAN against HSE06": {"on_each_member's_sign": {"agree": 5, "disagree": 0}, "on_each_pair's_order": {"agree": 10, "disagree": 0}, "mean_difference": -1.94, "mean_absolute_difference_as_percent_of_the_mean_size": 5.4, "mean_absolute_difference_in_changes_between_members_as_percent_of_their_mean_size": 4.9}, "PBEsol against HSE06": {"on_each_member's_sign": {"agree": 5, "disagree": 0}, "on_each_pair's_order": {"agree": 10, "disagree": 0}, "mean_difference": -3.25, "mean_absolute_difference_as_percent_of_the_mean_size": 16.4, "mean_absolute_difference_in_changes_between_members_as_percent_of_their_mean_size": 15.7}}}]}